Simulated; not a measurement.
{"material": "P-3m1 BaMg₂Bi₂(0001) on P4₂/nmc ZrO₂(001)", "family": "junctions of semiconductors and insulators", "design": {"substrate": "ZrO2 P4_2/nmc", "film": "BaMg2Bi2", "fit": 1}, "method": "One abrupt interface between two stoichiometric slabs in vacuum, at 0 K, with the film strained to the substrate. Indices are on the axes of each space group's standard setting. Each crystal was relaxed beforehand in r²SCAN+rVV10 in VASP. The learned potential PET-MAD ranked its faces and endings, and with D3 chose the arrangement, and but for magnetic metals and some other magnets set the film's thinning and inner displacements and each slab's far face, which DFT holds as they are. r²SCAN+rVV10 in our DFT code (PAW, 480 eV, dipole correction) relaxed up to 6 Å on each side of the interface, and the same atoms of each slab alone, for up to three pairs of endings. The values are those of the pair with the highest work of separation less the cost of its two cuts, which is the potential's. Band edges are those of the unstrained bulk crystals in HSE06, plus any spin–orbit shift, lined up by the atoms' potentials in each slab's middle, and followed to the interface along any field there. The spin–orbit shifts of BaMg₂Bi₂ are HSE06's own, on that build. They're how far the whole zone's edges move, against the mean potential, when the coupling is turned on. The spin–orbit shifts of ZrO₂ are from r²SCAN in VASP.", "check_against_measurements": {"summary": "The valence offsets were compared with published measurements on 103 pairs, whatever face was measured, and the conduction offsets on 40, many of them derived from measured gaps. They were 0.91 and 0.93 eV off (root mean square). Half of the valence offsets were within 0.38 eV, but 19 missed by over 1 eV, and the worst by 3.9 eV. Sorted afterwards, those with a face that is said to be made neutral by a partly filled plane, or with a warning of a field, did no better than predicting no change, and those with a gap of over 6 eV were about 1.2 eV off. The work and the dipole are unchecked. About a fifth of the library was added after this comparison: most of its magnets, ordered alloys and semimetals, every crystal of over 24 atoms, and those with Pr, Nd or a noble gas.", "properties": {"valence offset": {"bar": "missed, with a mean error in a change of 0.92 eV, against a bar of 0.35 and 1.76 for predicting no change", "least_change_taken_as_resolved": "0.95 eV"}, "conduction offset": {"bar": "missed, with a mean error in a change of 0.70 eV, against a bar of 0.35 and 1.42 for predicting no change", "least_change_taken_as_resolved": "0.95 eV"}}}, "warnings": ["Nothing tests how far the two crystals would react in time, or whether this interface could be grown. Other faces, endings or oxygen contents can give very different values."], "caution": "Some of these results are doubtful; see the notes after them.", "substrate": {"formula": "ZrO2", "space_group": "P4_2/nmc", "lattice_lengths_A": [3.596, 3.596, 5.201], "face": "(001)", "cells_in_the_ending": 1, "outer_planes_before_relaxing": "O, Zr at 1.0 Å, O at 2.1 Å, O at 2.6 Å", "on_the_relaxed_bare_face": "each element's outermost atom lies at a depth of 0.0 Å for O and 0.9 Å for Zr", "hse06_gap_eV": 5.69, "r2scan_rvv10_gap_without_spin_orbit_coupling_eV": 4.58, "spin_orbit_coupling_included": true, "bare_ionisation_energy_eV": 8.9, "bare_electron_affinity_eV": 3.21}, "film": {"formula": "BaMg2Bi2", "space_group": "P-3m1", "lattice_lengths_A": [4.86, 4.86, 8.248], "face": "(0001)", "cells_in_the_ending": 1, "outer_planes_before_relaxing": "Mg, Bi at 0.9 Å", "on_the_relaxed_bare_face": "each element's outermost atom lies at a depth of 0.0 Å for Mg, 0.5 Å for Bi and 2.8 Å for Ba", "note": "The lattice lengths are the unstrained crystal's, and the bare levels the strained film's.", "hse06_gap_eV": 0.49, "r2scan_rvv10_gap_without_spin_orbit_coupling_eV": 1.05, "spin_orbit_coupling_included": true, "bare_ionisation_energy_eV": 3.7, "bare_electron_affinity_eV": 3.21}, "fit": "3 cells of BaMg₂Bi₂(0001) on 5 of ZrO₂(001), with [11-20] along [110], in 64.7 Å² and 150 atoms; the film is strained by +4.6% and +0.7% in the plane and −1.7% along its normal", "values": {"valence_offset_eV": 5.28, "conduction_offset_eV": 0.07, "work_of_separation_J_per_m2": 0.88, "shortest_distance_across_A": 2.0, "interface_dipole_eV": 0.08, "alignment": "between types I and II, as the two conduction edges are nearly level"}, "standard_errors": {}, "definitions": {"valence_offset_eV": "The film's valence edge less the substrate's.", "conduction_offset_eV": "The film's conduction edge less the substrate's.", "work_of_separation_J_per_m2": "The energy to part the interface into two relaxed slabs, with the film still strained.", "shortest_distance_across_A": "The shortest distance between an atom of the substrate and one of the film.", "interface_dipole_eV": "How far joining raises the film's levels against the substrate's, from where a common vacuum level puts them."}, "search": ["the learned potential PET-MAD, with D3's dispersion, relaxed 32 placings, and has a work of separation of 1.00 J/m² for this one", "ZrO₂ ends, before relaxing and in one cell of its face, in O, Zr at 1.0 Å, O at 2.1 Å, O at 2.6 Å", "BaMg₂Bi₂ ends, before relaxing and in one cell of its face, in Mg, Bi at 0.9 Å"], "other_endings": [], "bonding": "shortest distance across 2.00 Å (Mg–O, the film's atom first); contacts within 1.17 times their covalent radii and 0.7 Å of both atoms' shortest: Mg–O 6.2 per nm² at 2.00–2.10 Å, Bi–Zr 3.1 per nm² at 3.16–3.38 Å", "structure": {"cell_A": [[3.596, 3.596, 0.0], [-10.788, 7.192, 0.0], [0.0, 0.0, 56.0]], "symbols": "O Zr O O Zr O O Zr O O Zr O O Zr O O Zr O O Zr O O Zr O O Zr O O Zr O O Zr O O Zr O O Zr O O Zr O O Zr O O Zr O O Zr O O Zr O O Zr O O Zr O O Zr O O Zr O O Zr O O Zr O O Zr O O Zr O O Zr O O Zr O O Zr O O Zr O O Zr O O Zr O O Zr O O Zr O O Zr O Mg Bi Ba Bi Mg Mg Bi Ba Bi Mg Mg Bi Ba Bi Mg Mg Bi Ba Bi Mg Mg Bi Ba Bi Mg Mg Bi Ba Bi Mg Mg Bi Ba Bi Mg Mg Bi Ba Bi Mg Mg Bi Ba Bi Mg", "substrate_atoms": 105, "positions_from_the_learned_potential_A": [[-5.41, 7.2, 7.24], [-5.41, 9.0, 8.19], [-7.21, 9.0, 9.13], [-5.41, 7.2, 9.86], [-7.21, 7.19, 10.83], [-7.2, 8.99, 11.84], [-5.4, 7.19, 12.44], [-5.39, 8.99, 13.45], [-7.19, 8.99, 14.49], [-5.39, 7.19, 15.01], [-7.19, 7.19, 16.05], [-7.19, 8.99, 17.09], [-5.39, 7.19, 17.61], [-5.39, 8.99, 18.65], [-7.19, 9.06, 19.71], [-5.36, 7.31, 20.27], [-7.16, 7.32, 21.22], [-6.72, 9.08, 22.27], [-4.98, 7.22, 22.94], [-4.99, 9.09, 23.71], [-6.51, 9.18, 25.02], [-1.82, 3.6, 7.24], [-1.81, 5.4, 8.19], [-3.61, 5.4, 9.13], [-1.81, 3.6, 9.86], [-3.61, 3.6, 10.83], [-3.6, 5.4, 11.84], [-1.8, 3.6, 12.44], [-1.8, 5.39, 13.45], [-3.6, 5.39, 14.49], [-1.8, 3.6, 15.01], [-3.6, 3.6, 16.05], [-3.6, 5.39, 17.09], [-1.8, 3.6, 17.61], [-1.8, 5.39, 18.65], [-3.56, 5.63, 19.64], [-1.89, 3.56, 20.27], [-3.62, 3.36, 21.38], [-3.51, 5.28, 22.22], [-2.14, 3.35, 23.13], [-1.81, 5.2, 23.87], [-3.63, 5.22, 24.93], [-1.82, 7.2, 7.24], [-5.41, 5.4, 8.19], [-7.21, 5.4, 9.13], [-1.81, 7.2, 9.86], [-3.61, 7.19, 10.83], [-7.2, 5.4, 11.84], [-1.8, 7.19, 12.44], [-5.39, 5.39, 13.45], [-7.19, 5.39, 14.49], [-1.8, 7.19, 15.01], [-3.6, 7.19, 16.05], [-7.19, 5.39, 17.09], [-1.8, 7.19, 17.61], [-5.39, 5.39, 18.65], [-7.18, 5.52, 19.67], [-5.3, 3.7, 20.3], [-3.56, 7.13, 21.22], [-6.94, 5.48, 22.18], [-1.75, 7.07, 23.02], [-5.27, 5.38, 23.72], [-6.92, 5.63, 24.81], [-9.01, 7.2, 7.24], [1.78, 1.8, 8.19], [-0.02, 1.81, 9.13], [-9.01, 7.2, 9.86], [3.58, 3.6, 10.83], [-0.01, 1.8, 11.84], [-8.99, 7.19, 12.44], [1.8, 1.8, 13.45], [0.0, 1.8, 14.49], [-8.99, 7.19, 15.01], [0.0, 0.0, 16.05], [0.0, 1.8, 17.09], [-8.99, 7.19, 17.61], [1.8, 1.8, 18.65], [-0.03, 1.78, 19.7], [-8.99, 7.32, 20.33], [0.01, 0.01, 21.32], [-0.24, 1.78, 22.31], [-8.62, 7.44, 23.07], [-8.54, 8.94, 24.42], [0.22, 1.94, 24.93], [1.78, 3.6, 7.24], [-1.81, 1.8, 8.19], [-0.02, 5.4, 9.13], [1.78, 3.6, 9.86], [-0.02, 3.6, 10.83], [-0.01, 5.4, 11.84], [1.8, 3.6, 12.44], [-1.8, 1.8, 13.45], [-0.0, 5.39, 14.49], [1.8, 3.6, 15.01], [0.0, 3.6, 16.05], [-0.0, 5.39, 17.09], [1.8, 3.6, 17.61], [-1.8, 1.8, 18.65], [-0.01, 5.32, 19.73], [1.79, 3.53, 20.39], [-0.08, 3.45, 21.19], [-0.22, 5.12, 22.3], [2.09, 3.42, 23.37], [-1.63, 1.69, 24.14], [-0.11, 4.83, 24.86], [-3.55, 7.42, 48.76], [-4.36, 4.63, 48.28], [-6.35, 6.64, 46.03], [-3.57, 7.44, 43.87], [-4.38, 4.66, 42.97], [-3.56, 7.43, 40.94], [-4.37, 4.64, 40.04], [-6.37, 6.64, 37.9], [-3.57, 7.44, 35.76], [-4.38, 4.66, 34.86], [-3.56, 7.43, 32.83], [-4.37, 4.64, 31.92], [-6.36, 6.68, 29.74], [-3.55, 7.54, 27.84], [-4.1, 4.85, 26.87], [-2.35, 2.62, 48.76], [0.43, 3.44, 48.28], [-1.56, 5.44, 46.03], [-2.37, 2.65, 43.87], [0.41, 3.46, 42.97], [-2.36, 2.64, 40.94], [0.42, 3.45, 40.04], [-1.57, 5.44, 37.9], [-2.37, 2.65, 35.76], [0.41, 3.46, 34.86], [-2.36, 2.64, 32.83], [0.42, 3.45, 31.92], [-1.53, 5.45, 29.68], [-2.34, 2.61, 27.48], [0.13, 3.46, 26.37], [-8.35, 8.62, 48.76], [-5.56, 9.43, 48.28], [-0.36, 0.64, 46.03], [-8.37, 8.64, 43.87], [-5.58, 9.45, 42.97], [-8.35, 8.63, 40.94], [-5.57, 9.44, 40.04], [-0.38, 0.65, 37.9], [-8.37, 8.64, 35.76], [-5.58, 9.45, 34.86], [-8.35, 8.63, 32.83], [-5.57, 9.44, 31.92], [-0.48, 0.63, 29.72], [-8.59, 8.64, 27.57], [-5.81, 9.33, 26.91]], "relaxed_positions_A": [[-5.41, 7.2, 7.24], [-5.41, 9.0, 8.19], [-7.21, 9.0, 9.13], [-5.41, 7.2, 9.86], [-7.21, 7.19, 10.83], [-7.2, 8.99, 11.84], [-5.4, 7.19, 12.44], [-5.39, 8.99, 13.45], [-7.19, 8.99, 14.49], [-5.39, 7.19, 15.01], [-7.19, 7.19, 16.05], [-7.19, 8.99, 17.09], [-5.39, 7.19, 17.61], [-5.39, 8.99, 18.65], [-7.2, 8.96, 19.68], [-5.36, 7.26, 20.25], [-7.18, 7.28, 21.19], [-6.85, 9.01, 22.28], [-5.03, 7.2, 22.91], [-5.06, 9.08, 23.67], [-6.53, 9.2, 24.99], [-1.82, 3.6, 7.24], [-1.81, 5.4, 8.19], [-3.61, 5.4, 9.13], [-1.81, 3.6, 9.86], [-3.61, 3.6, 10.83], [-3.6, 5.4, 11.84], [-1.8, 3.6, 12.44], [-1.8, 5.39, 13.45], [-3.6, 5.39, 14.49], [-1.8, 3.6, 15.01], [-3.6, 3.6, 16.05], [-3.6, 5.39, 17.09], [-1.8, 3.6, 17.61], [-1.8, 5.39, 18.65], [-3.57, 5.55, 19.64], [-1.91, 3.51, 20.26], [-3.64, 3.38, 21.4], [-3.59, 5.26, 22.22], [-2.18, 3.34, 23.15], [-1.84, 5.2, 23.92], [-3.7, 5.15, 24.89], [-1.82, 7.2, 7.24], [-5.41, 5.4, 8.19], [-7.21, 5.4, 9.13], [-1.81, 7.2, 9.86], [-3.61, 7.19, 10.83], [-7.2, 5.4, 11.84], [-1.8, 7.19, 12.44], [-5.39, 5.39, 13.45], [-7.19, 5.39, 14.49], [-1.8, 7.19, 15.01], [-3.6, 7.19, 16.05], [-7.19, 5.39, 17.09], [-1.8, 7.19, 17.61], [-5.39, 5.39, 18.65], [-7.18, 5.47, 19.63], [-5.32, 3.63, 20.26], [-3.56, 7.1, 21.25], [-7.0, 5.45, 22.13], [-1.86, 7.07, 23.0], [-5.34, 5.38, 23.76], [-7.02, 5.89, 24.71], [-9.01, 7.2, 7.24], [1.78, 1.8, 8.19], [-0.02, 1.81, 9.13], [-9.01, 7.2, 9.86], [3.58, 3.6, 10.83], [-0.01, 1.8, 11.84], [-8.99, 7.19, 12.44], [1.8, 1.8, 13.45], [0.0, 1.8, 14.49], [-8.99, 7.19, 15.01], [0.0, 0.0, 16.05], [0.0, 1.8, 17.09], [-8.99, 7.19, 17.61], [1.8, 1.8, 18.65], [-0.01, 1.8, 19.67], [-9.02, 7.23, 20.27], [0.03, 0.03, 21.4], [-0.25, 1.82, 22.28], [-8.82, 7.41, 22.92], [-8.54, 8.9, 24.34], [0.27, 1.94, 24.89], [1.78, 3.6, 7.24], [-1.81, 1.8, 8.19], [-0.02, 5.4, 9.13], [1.78, 3.6, 9.86], [-0.02, 3.6, 10.83], [-0.01, 5.4, 11.84], [1.8, 3.6, 12.44], [-1.8, 1.8, 13.45], [0.0, 5.39, 14.49], [1.8, 3.6, 15.01], [0.0, 3.6, 16.05], [0.0, 5.39, 17.09], [1.8, 3.6, 17.61], [-1.8, 1.8, 18.65], [-0.01, 5.26, 19.68], [1.82, 3.52, 20.39], [-0.07, 3.48, 21.17], [-0.32, 5.14, 22.25], [2.12, 3.45, 23.37], [-1.61, 1.71, 24.18], [-0.11, 4.81, 24.82], [-3.47, 7.37, 48.62], [-4.28, 4.59, 48.14], [-6.27, 6.59, 45.9], [-3.49, 7.4, 43.74], [-4.3, 4.61, 42.83], [-3.48, 7.39, 40.81], [-4.29, 4.6, 39.9], [-6.29, 6.6, 37.76], [-3.49, 7.4, 35.62], [-4.3, 4.61, 34.72], [-3.48, 7.39, 32.69], [-4.29, 4.6, 31.79], [-6.27, 6.64, 29.66], [-3.41, 7.52, 27.53], [-4.12, 4.77, 26.81], [-2.27, 2.58, 48.62], [0.51, 3.39, 48.14], [-1.48, 5.39, 45.9], [-2.3, 2.6, 43.74], [0.49, 3.41, 42.83], [-2.28, 2.59, 40.81], [0.5, 3.4, 39.9], [-1.49, 5.4, 37.76], [-2.3, 2.6, 35.62], [0.49, 3.41, 34.72], [-2.28, 2.59, 32.69], [0.5, 3.4, 31.79], [-1.47, 5.42, 29.63], [-2.27, 2.59, 27.38], [0.21, 3.45, 26.35], [-8.27, 8.57, 48.62], [-5.48, 9.38, 48.14], [-0.28, 0.6, 45.9], [-8.29, 8.6, 43.74], [-5.5, 9.41, 42.83], [-8.27, 8.58, 40.81], [-5.49, 9.39, 39.9], [-0.3, 0.6, 37.76], [-8.29, 8.6, 35.62], [-5.5, 9.41, 34.72], [-8.27, 8.58, 32.69], [-5.49, 9.39, 31.79], [-0.39, 0.6, 29.66], [-8.52, 8.57, 27.48], [-5.74, 9.3, 26.84]], "largest_force_eV_per_A": 0.043}, "notes_on_the_results": {"warnings": ["The comparison with measurements had no search of the whole zone, and took every spin–orbit shift from r²SCAN, so it doesn't test how the edges of BaMg₂Bi₂ are found here."]}, "run_times": ["structure search with the learned potential PET-MAD and D3 (150 atoms): 345 s on 16 vCPUs (AMD EPYC).", "r²SCAN+rVV10 potentials and edges of a bulk crystal in our DFT code, 2 runs (5 to 6 atoms): 4 s each on 16 vCPUs (AMD EPYC).", "HSE06 band edges of a bulk crystal in our DFT code, 2 runs (5 to 6 atoms): 6 to 9 s each on 16 vCPUs (AMD EPYC).", "r²SCAN+rVV10 relaxation of a slab in our DFT code, 3 runs (45 to 150 atoms): 71 to 576 s each on 16 vCPUs (AMD EPYC).", "r²SCAN+rVV10 single point of a slab in our DFT code, 3 runs (45 to 150 atoms): 23 to 195 s each on 16 vCPUs (AMD EPYC).", "HSE06 band edges of ZrO₂, at listed points and over the zone, in our DFT code (6 atoms): 6 s on 16 vCPUs (Intel Xeon).", "HSE06 band edges of BaMg₂Bi₂, at listed points and over the zone, in our DFT code (5 atoms): 14 s on 16 vCPUs (Intel Xeon).", "HSE06 band edges of BaMg₂Bi₂ over the zone, without and with spin–orbit coupling, each started from r²SCAN, in our DFT code (5 atoms): 392 s on 16 vCPUs (Intel Xeon)."]}